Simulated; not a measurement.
{"series": "The ideal strength of zinc-blende GaAs in shear on (1 1 1) along [1 1 -2], by its share of Al on Ga sites", "what_changes": "the guest's share, in an ordered cell", "about": "These values are gathered from the members' own records, and the series may have further members that aren't given here. A pair of members is compared in the methods that have both. The methods disagree on it if two put it in opposite orders, each by more than any stated margin, and it's otherwise too close to tell if one is within that margin. Signs are counted likewise. A percentage is null where the mean size is within the margin. Agreement between methods doesn't show that they're right.", "quantities": [{"quantity": "the peak stress, in GPa", "methods_and_checks": ["The ideal strength is the first peak of the true stress against the engineering strain, along a path that keeps the cell's periodicity and the symmetry that the load leaves. It is an upper bound for a crystal with no defects, and real ones usually fail far below it. But where a guest's first peak comes at under 65% of the strain of the pure host's, its path is followed on, and a clearly higher peak is given in its place, unless the cell keeps a strain of over 5% along the load, or a change in energy of over 0.2 eV, once it's unloaded from there. Each functional followed its own path in VASP 6.6.1 (a patched build), but any value of HSE06's is an estimate from a single point. Earlier instabilities were tested only in the pure host. Values of this sort haven't been checked against measurements."], "members": [{"member": "1 of 8 Ga sites", "note": "The peak is far out, so a distortion that the path forbids may well set in much earlier.", "r2SCAN": 6.4, "PBEsol": 5.0, "RPBE": 5.31, "HSE06": 6.2}, {"member": "1 of 4 Ga sites", "note": "The peak is far out, so a distortion that the path forbids may well set in much earlier.", "r2SCAN": 6.39, "PBEsol": 4.99, "RPBE": 5.33, "HSE06": 6.15}], "agreement": {"margin": 0.2, "all methods": {"on_each_member's_sign": {"agree": 2, "disagree": 0}, "on_each_pair's_order": {"agree": 0, "disagree": 0, "too_close_to_tell": 1}}, "PBEsol against r2SCAN": {"on_each_member's_sign": {"agree": 2, "disagree": 0}, "on_each_pair's_order": {"agree": 0, "disagree": 0, "too_close_to_tell": 1}, "mean_difference": -1.4, "mean_absolute_difference_as_percent_of_the_mean_size": 21.9, "mean_absolute_difference_in_changes_between_members_as_percent_of_their_mean_size": null}, "RPBE against r2SCAN": {"on_each_member's_sign": {"agree": 2, "disagree": 0}, "on_each_pair's_order": {"agree": 0, "disagree": 0, "too_close_to_tell": 1}, "mean_difference": -1.08, "mean_absolute_difference_as_percent_of_the_mean_size": 16.8, "mean_absolute_difference_in_changes_between_members_as_percent_of_their_mean_size": null}, "HSE06 against r2SCAN": {"on_each_member's_sign": {"agree": 2, "disagree": 0}, "on_each_pair's_order": {"agree": 0, "disagree": 0, "too_close_to_tell": 1}, "mean_difference": -0.22, "mean_absolute_difference_as_percent_of_the_mean_size": 3.4, "mean_absolute_difference_in_changes_between_members_as_percent_of_their_mean_size": null}}}, {"quantity": "the peak stress's change from the pure host's, in per cent", "methods_and_checks": ["The ideal strength is the first peak of the true stress against the engineering strain, along a path that keeps the cell's periodicity and the symmetry that the load leaves. It is an upper bound for a crystal with no defects, and real ones usually fail far below it. But where a guest's first peak comes at under 65% of the strain of the pure host's, its path is followed on, and a clearly higher peak is given in its place, unless the cell keeps a strain of over 5% along the load, or a change in energy of over 0.2 eV, once it's unloaded from there. Each functional followed its own path in VASP 6.6.1 (a patched build), but any value of HSE06's is an estimate from a single point. Earlier instabilities were tested only in the pure host. Values of this sort haven't been checked against measurements."], "members": [{"member": "1 of 8 Ga sites", "note": "The peak is far out, so a distortion that the path forbids may well set in much earlier.", "r2SCAN": 0.7, "PBEsol": -0.8, "RPBE": 0.2}, {"member": "1 of 4 Ga sites", "note": "The peak is far out, so a distortion that the path forbids may well set in much earlier.", "r2SCAN": 0.6, "PBEsol": -1.1, "RPBE": 0.6}], "agreement": {"margin": 2.0, "all methods": {"on_each_member's_sign": {"agree": 0, "disagree": 0, "too_close_to_tell": 2}, "on_each_pair's_order": {"agree": 0, "disagree": 0, "too_close_to_tell": 1}}, "PBEsol against r2SCAN": {"on_each_member's_sign": {"agree": 0, "disagree": 0, "too_close_to_tell": 2}, "on_each_pair's_order": {"agree": 0, "disagree": 0, "too_close_to_tell": 1}, "mean_difference": -1.6, "mean_absolute_difference_as_percent_of_the_mean_size": null, "mean_absolute_difference_in_changes_between_members_as_percent_of_their_mean_size": null}, "RPBE against r2SCAN": {"on_each_member's_sign": {"agree": 0, "disagree": 0, "too_close_to_tell": 2}, "on_each_pair's_order": {"agree": 0, "disagree": 0, "too_close_to_tell": 1}, "mean_difference": -0.25, "mean_absolute_difference_as_percent_of_the_mean_size": null, "mean_absolute_difference_in_changes_between_members_as_percent_of_their_mean_size": null}}}]}